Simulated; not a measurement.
{"reaction": "Rh(Me-amd)(CO)2 + SiH2Cl2 → Rh(Me-amd)(SiH2Cl)Cl(CO)2", "what": "Oxidative addition in the gas: the metal inserts into the Si–Cl bond of SiH2Cl2.", "abbreviations": {"Me-amd": "N,N'-dimethylacetamidinate, C4H9N2"}, "about": "One reaction of two uncharged molecules in the gas. The first is a precursor for atomic layer or chemical vapour deposition, a fragment of one or the product of its earlier exchanges, and the other a co-reactant, etchant, by-product or radical that it may meet. Such reactions run where doses overlap, and are only analogues of those on a surface. The reaction was listed by rule, so the same pair may react faster in another way, and its molecules may never have been made. Each is taken as a monomer, though some, such as BH3 and many of Al's, dimerise. Formulas show which atoms are joined, and no multiple bonds.", "method": {"program": "PySCF 2.15.1, in Gaussian basis sets with density fitting. Elements beyond Kr have scalar-relativistic core potentials, and lighter ones no relativity.", "search": "The learned potential OrbMol-v2 searched each molecule's shapes, conformers and spins. It sought the path from random guesses with the bonds half made, and by drawing the free molecules together, and followed each saddle down on both sides. Isomers of one complex are taken to interconvert freely.", "structures": "The lowest few forms of each molecule and the lowest path's saddles were relaxed in ωB97X-D3(BJ), in def2-TZVP with def2-SVP on C and H. So were that path's intermediates, and the reactants' complex and the deepest one where the potential binds them by over 34 kJ/mol, in one whole spin. That functional also gave the harmonic vibrations (by finite differences), the dipoles, the Mayer bond orders and the Hirshfeld charges, whose free atoms are spherical, spin-restricted Hartree–Fock ones.", "energies": "Single points on those structures in def2-TZVPD, with no counterpoise correction. ωB97M-V is the main method, and each molecule has the spin that is lowest in it. Open shells are unrestricted, and so is a singlet saddle, pair's complex or molecule with a partly filled d shell, where ωB97X-D3(BJ) finds that lower. Those states were tested for stability only in that functional, from which the others start. The d⁰ molecules of Cr, Ru and Os were tested too, unless a doubt says otherwise, but are taken as open shells only where all four functionals prefer that by 8 kJ/mol or more, since exact exchange favours it. Other singlet molecules are restricted and untested. r²SCAN has no exact exchange, and usually puts barriers too low. Spin–orbit coupling is left out, but for the levels of free O, OH and halogen atoms, which are from separate first-order PBE0 runs in our DFT code.", "thermal_terms": "Ideal gases at 1 bar, of rigid rotors with unscaled harmonic vibrations, each in one conformer. The entropy of modes under about 100 cm⁻¹ is damped by Grimme's formula. All the methods share these terms.", "rates": "Transition-state theory from the free reactants over each saddle, with Eckart's tunnelling. That is in series with their meeting, as hard spheres 5 Å across, and with the products' parting, by detailed balance with such a meeting (or for a single product, with its falling apart at kT/h). They're forward rates, in the limit of high pressure, with any complex in a steady state. An error of 10 kJ/mol changes one eightfold at 300 °C. The shared entropies' error can be tenfold too, and isn't in the spread."}, "known_errors": ["Against measurements on small molecules, ωB97M-V missed three of our five marks. Its reaction enthalpies are off by 7 kJ/mol on average (8%) in 27 cases with no transition metal, which passed, and by 20 (24%) in 14 with one, which missed. Its 16 rates of abstraction are off threefold on average, which passed. Its 12 other rates are off twentyfold, and their changes between like cases by 106%, which missed. The worst are its only two of transition metals: Ti(NMe2)4 with NH3 is ten million times too slow, for no known reason, and Fe(CO)4 with H2, which changes spin, 20,000 times too fast. Its 20 activation energies are off by 7 kJ/mol (42%), which missed. In that order CCSD(T), which lacks that Ti case, is off by 6%, 16%, elevenfold, eightfold and 21%. Four more cases have no calculated rate. Nearly all the rates are of silanes and germanes, and none is of Mo, W, Ru, Rh or Ir, nor of an exchange between centres, a silylation, an addition to an oxo or a transfer of O.", "In 47 random cases with a rate, most of them small, a separate search from other random starts gave one over ten times higher in 1 (2%), by 300,000 times, and over ten times lower in 2.", "DFT refines only the potential's lowest saddle for a stage, unless that fails. "], "molecules": {"Rh(Me-amd)(CO)2": {"spin": "singlet", "charges_e": ["Rh +0.22"], "dipole_D": 3.68, "symmetry_number": 1}, "SiH2Cl2": {"spin": "singlet", "reacting_bonds": ["Si–Cl 2.04 Å, order 1.18"], "charges_e": ["Si +0.35"], "dipole_D": 1.23, "symmetry_number": 2}, "Rh(Me-amd)(SiH2Cl)Cl(CO)2": {"spin": "singlet", "reacting_bonds": ["Rh–Si 2.30 Å, order 0.82", "Rh–Cl 2.47 Å, order 0.79"], "charges_e": ["Rh +0.33"], "dipole_D": 4.32, "symmetry_number": 1}}, "the_parted_bond_in_the_product": "Si–Cl 4.71 Å, order 0.06", "reaction_enthalpy_at_298_K_kJ_mol": {"ωB97M-V": -3.4, "PW6B95-D3(BJ)": 5.5, "PBE0-D3(BJ)": 0.0, "r²SCAN-D4": -4.9, "range": "10.4 kJ/mol, of values near zero", "signs": "differ"}, "of_which_zero_point_kJ_mol": 5.8, "reaction_entropy_at_298_K_J_mol_K": -181.2, "ωB97M-V_reaction_free_energy_at_1_bar_kJ_mol": {"100 °C": 64.9, "200 °C": 83.7, "300 °C": 102.4, "400 °C": 121.0}, "paths": [{"whole_spin": "singlet", "tries": 160, "path": "The lowest found. A lower one may exist.", "stages": [{"saddle_between": "the reactants' complex and the product, by descents in DFT", "imaginary_mode_cm-1": "126i", "enthalpy_over_the_free_reactants_at_298_K_kJ_mol": {"ωB97M-V": 75.8, "PW6B95-D3(BJ)": 73.1, "PBE0-D3(BJ)": 71.2, "r²SCAN-D4": 63.2, "range": "12.6 kJ/mol, 18% of their mean size", "signs": "agree"}, "of_which_zero_point_kJ_mol": 3.3, "entropy_at_298_K_J_mol_K": -190.6, "parting": ["Si–Cl 2.22 Å, order 0.78"], "forming": ["Rh–Si 2.53 Å, order 0.55", "Rh–Cl 2.58 Å, order 0.41"], "charge_on_the_first_reactants_atoms_e": 0.24, "structure_Å": "Rh 0.00 0.00 0.00; C 2.25 -0.12 2.23; H 2.83 -0.86 1.66; H 2.70 0.88 2.05; H 2.38 -0.35 3.30; N 0.87 -0.19 1.84; C -0.10 0.51 2.46; C 0.13 1.23 3.76; H 0.72 0.62 4.45; H -0.82 1.50 4.24; H 0.69 2.16 3.56; N -1.20 0.54 1.74; C -2.31 1.41 2.04; H -2.65 1.31 3.08; H -2.07 2.47 1.85; H -3.16 1.14 1.39; C -1.20 0.18 -1.48; O -1.95 0.28 -2.32; C 0.72 -1.61 -0.58; O 1.15 -2.63 -0.84; Cl 0.69 2.49 0.05; Si 1.83 1.15 -1.30; H 2.93 0.57 -0.51; H 2.34 2.35 -2.01; Cl 1.57 0.03 -3.07"}], "lowest_complexes_found": [{"what": "the reactants' complex", "enthalpy_over_the_free_reactants_at_298_K_kJ_mol": {"ωB97M-V": -29.7, "PW6B95-D3(BJ)": -28.1, "PBE0-D3(BJ)": -27.0, "r²SCAN-D4": -22.9, "range": "6.8 kJ/mol, 25% of their mean size", "signs": "agree"}, "entropy_at_298_K_J_mol_K": -167.6, "parting": ["Si–Cl 2.06 Å, order 1.10"], "forming": ["Rh–Si 3.57 Å, order 0.03", "Rh–Cl 4.88 Å, order 0.00"], "charge_on_the_first_reactants_atoms_e": 0.12}]}], "rates": {"°C": [100, 200, 300, 400], "log10_rate_constant_cm3_per_molecule_and_s": {"ωB97M-V": [-27.0, -24.6, -23.0, -21.9], "PW6B95-D3(BJ)": [-26.7, -24.3, -22.8, -21.7], "PBE0-D3(BJ)": [-26.4, -24.1, -22.6, -21.6], "r²SCAN-D4": [-25.3, -23.2, -21.9, -20.9], "range": [1.7, 1.4, 1.1, 1.0]}, "ωB97M-V_log10_chance_per_collision": [-17.4, -15.1, -13.6, -12.5], "ωB97M-V_limited_at_300_°C_by": "a saddle", "ωB97M-V_tunnelling_factor_at_the_highest_saddle": [1.0, 1.0, 1.0, 1.0]}, "doubts": ["A single product has to lose its energy in collisions, so at a reactor's low pressure the rate can be far lower, or the product may fall apart in another way.", "Some of these results are doubtful; see the notes after them."], "notes_on_the_results": {"doubts": ["DFT didn't confirm the potential's lowest saddle for a stage of the singlet path, so the one given is from its next, which was up to 39 kJ/mol higher.", "The product's values are for its lowest isomer, whose new ligands are 161° apart. The path may end in a higher isomer that has them side by side, and no way between the two was sought."]}, "run_times": ["search over shapes, conformers and spins, with the learned potential OrbMol-v2, 2 runs (5 to 20 atoms): 13 to 113 s each on 4 vCPUs (AMD EPYC, Intel Xeon).", "ωB97X-D3(BJ) relaxations and vibrations, and single points in four functionals, in PySCF, 2 runs (20 to 25 atoms): 1,319 to 10,601 s each on 16 vCPUs (AMD EPYC).", "ωB97X-D3(BJ) relaxations and vibrations, and single points in four functionals, in PySCF (5 atoms): 66 s on 4 vCPUs (AMD EPYC).", "search over shapes, conformers and spins, with the learned potential OrbMol-v2 (25 atoms): 228 s on 16 vCPUs (AMD EPYC).", "search for a reaction's path, with the learned potential OrbMol-v2, 2 runs (25 atoms): 1,094 to 1,155 s each on 16 vCPUs (AMD EPYC).", "ωB97X-D3(BJ) saddle search and vibrations, and single points in four functionals, in PySCF (25 atoms): 13,746 s on 16 vCPUs (AMD EPYC).", "ωB97X-D3(BJ) relaxation of a complex, its vibrations, and single points in four functionals, in PySCF (25 atoms): 5,669 s on 16 vCPUs (AMD EPYC)."]}